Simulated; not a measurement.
{"series": "Ordered monolayers: R–PO(OH)₂ → RPO₃H* + H*; bare MgO(100); 4.55 molecules per nm²", "what_changes": "the tail", "about": "These values are gathered from the members' own records, and the series may have further members that aren't given here. A pair of members is compared in the methods that have both. The methods disagree on it if two put it in opposite orders, each by more than any stated margin, and it's otherwise too close to tell if one is within that margin. Signs are counted likewise. A percentage is null where the mean size is within the margin. Agreement between methods doesn't show that they're right.", "quantities": [{"quantity": "the energy of the equation, per molecule, in eV", "methods_and_checks": ["Plane-wave PAW DFT in VASP 6.6.1, at 0 K with no vibrations. rev-vdW-DF2 relaxed the structures, and r²SCAN+rVV10, optB88-vdW and BEEF-vdW are single points on those. These calculations missed our marks against measured monolayers, as their changes of work function are off by 69 to 87%, mostly too negative, and their energies are unchecked. A second, harder search of 55 random layers found a packing over 0.1 eV lower for 3 of them, by up to 0.3 eV (16%). It moved their changes of work function, which depend strongly on the packing, by about 0.14 eV (12%) on average, and by up to 1.6 eV."], "members": [{"member": "R = butyl", "note": "Protons moved as it relaxed. In each cell the molecules have given 3 to the face, where by the equation they give 2. The values are of the relaxed structure. The molecules have pulled 1 Mg a cell out of the face, so they may go on to etch it.", "rev-vdW-DF2": -2.81, "r²SCAN+rVV10": -3.1, "optB88-vdW": -3.12, "BEEF-vdW": -2.38}, {"member": "R = phenyl", "note": "Protons moved as it relaxed. In each cell the molecules have given 3 to the face, where by the equation they give 2. The values are of the relaxed structure. The molecules have pulled 1 Mg a cell out of the face, so they may go on to etch it.", "rev-vdW-DF2": -2.87, "r²SCAN+rVV10": -3.2, "optB88-vdW": -3.2, "BEEF-vdW": -2.37}, {"member": "R = octyl", "note": "Protons moved as it relaxed. In each cell the molecules have given 3 to the face, where by the equation they give 2. The values are of the relaxed structure. The molecules have pulled 1 Mg a cell out of the face, so they may go on to etch it.", "rev-vdW-DF2": -3.15, "r²SCAN+rVV10": -3.46, "optB88-vdW": -3.61, "BEEF-vdW": -2.63}, {"member": "R = dodecyl", "note": "Protons moved as it relaxed. In each cell the molecules have given 3 to the face, where by the equation they give 2. The values are of the relaxed structure. The molecules have pulled 1 Mg a cell out of the face, so they may go on to etch it.", "rev-vdW-DF2": -3.51, "r²SCAN+rVV10": -3.82, "optB88-vdW": -4.12, "BEEF-vdW": -2.89}], "agreement": {"margin": 0.1, "all methods": {"on_each_member's_sign": {"agree": 4, "disagree": 0}, "on_each_pair's_order": {"agree": 5, "disagree": 0, "too_close_to_tell": 1}}, "r²SCAN+rVV10 against rev-vdW-DF2": {"on_each_member's_sign": {"agree": 4, "disagree": 0}, "on_each_pair's_order": {"agree": 5, "disagree": 0, "too_close_to_tell": 1}, "mean_difference": -0.31, "mean_absolute_difference_as_percent_of_the_mean_size": 10.0, "mean_absolute_difference_in_changes_between_members_as_percent_of_their_mean_size": 5.0}, "optB88-vdW against rev-vdW-DF2": {"on_each_member's_sign": {"agree": 4, "disagree": 0}, "on_each_pair's_order": {"agree": 5, "disagree": 0, "too_close_to_tell": 1}, "mean_difference": -0.428, "mean_absolute_difference_as_percent_of_the_mean_size": 13.9, "mean_absolute_difference_in_changes_between_members_as_percent_of_their_mean_size": 43.3}, "BEEF-vdW against rev-vdW-DF2": {"on_each_member's_sign": {"agree": 4, "disagree": 0}, "on_each_pair's_order": {"agree": 5, "disagree": 0, "too_close_to_tell": 1}, "mean_difference": 0.517, "mean_absolute_difference_as_percent_of_the_mean_size": 16.8, "mean_absolute_difference_in_changes_between_members_as_percent_of_their_mean_size": 24.8}}}, {"quantity": "the change of work function, in eV", "methods_and_checks": ["Plane-wave PAW DFT in VASP 6.6.1, at 0 K with no vibrations. rev-vdW-DF2 relaxed the structures, and r²SCAN+rVV10, optB88-vdW and BEEF-vdW are single points on those. These calculations missed our marks against measured monolayers, as their changes of work function are off by 69 to 87%, mostly too negative, and their energies are unchecked. A second, harder search of 55 random layers found a packing over 0.1 eV lower for 3 of them, by up to 0.3 eV (16%). It moved their changes of work function, which depend strongly on the packing, by about 0.14 eV (12%) on average, and by up to 1.6 eV."], "members": [{"member": "R = butyl", "note": "Protons moved as it relaxed. In each cell the molecules have given 3 to the face, where by the equation they give 2. The values are of the relaxed structure. The molecules have pulled 1 Mg a cell out of the face, so they may go on to etch it.", "rev-vdW-DF2": -0.68, "r²SCAN+rVV10": -0.59, "optB88-vdW": -0.68, "BEEF-vdW": -0.58}, {"member": "R = phenyl", "note": "Protons moved as it relaxed. In each cell the molecules have given 3 to the face, where by the equation they give 2. The values are of the relaxed structure. The molecules have pulled 1 Mg a cell out of the face, so they may go on to etch it.", "rev-vdW-DF2": -0.83, "r²SCAN+rVV10": -0.75, "optB88-vdW": -0.83, "BEEF-vdW": -0.73}, {"member": "R = octyl", "note": "Protons moved as it relaxed. In each cell the molecules have given 3 to the face, where by the equation they give 2. The values are of the relaxed structure. The molecules have pulled 1 Mg a cell out of the face, so they may go on to etch it.", "rev-vdW-DF2": 0.07, "r²SCAN+rVV10": 0.17, "optB88-vdW": 0.08, "BEEF-vdW": 0.19}, {"member": "R = dodecyl", "note": "Protons moved as it relaxed. In each cell the molecules have given 3 to the face, where by the equation they give 2. The values are of the relaxed structure. The molecules have pulled 1 Mg a cell out of the face, so they may go on to etch it.", "rev-vdW-DF2": 0.06, "r²SCAN+rVV10": 0.17, "optB88-vdW": 0.07, "BEEF-vdW": 0.18}], "agreement": {"margin": 0.3, "all methods": {"on_each_member's_sign": {"agree": 2, "disagree": 0, "too_close_to_tell": 2}, "on_each_pair's_order": {"agree": 4, "disagree": 0, "too_close_to_tell": 2}}, "r²SCAN+rVV10 against rev-vdW-DF2": {"on_each_member's_sign": {"agree": 2, "disagree": 0, "too_close_to_tell": 2}, "on_each_pair's_order": {"agree": 4, "disagree": 0, "too_close_to_tell": 2}, "mean_difference": 0.095, "mean_absolute_difference_as_percent_of_the_mean_size": 23.2, "mean_absolute_difference_in_changes_between_members_as_percent_of_their_mean_size": 2.9}, "optB88-vdW against rev-vdW-DF2": {"on_each_member's_sign": {"agree": 2, "disagree": 0, "too_close_to_tell": 2}, "on_each_pair's_order": {"agree": 4, "disagree": 0, "too_close_to_tell": 2}, "mean_difference": 0.005, "mean_absolute_difference_as_percent_of_the_mean_size": 1.2, "mean_absolute_difference_in_changes_between_members_as_percent_of_their_mean_size": 1.2}, "BEEF-vdW against rev-vdW-DF2": {"on_each_member's_sign": {"agree": 2, "disagree": 0, "too_close_to_tell": 2}, "on_each_pair's_order": {"agree": 4, "disagree": 0, "too_close_to_tell": 2}, "mean_difference": 0.11, "mean_absolute_difference_as_percent_of_the_mean_size": 26.8, "mean_absolute_difference_in_changes_between_members_as_percent_of_their_mean_size": 2.3}}}]}